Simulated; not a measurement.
{"series": "Pairs of La on a site of Zr with a defect on a site of O in polar Hf0.5Zr0.5O2 with its cations ordered, at the charge +1", "what_changes": "the partner", "about": "These values are gathered from the members' own records, and the series may have further members that aren't given here. A pair of members is compared in the methods that have both. The methods disagree on it if two put it in opposite orders, each by more than any stated margin, and it's otherwise too close to tell if one is within that margin. Signs are counted likewise. A percentage is null where the mean size is within the margin. Agreement between methods doesn't show that they're right.", "quantities": [{"quantity": "the relaxation volume with the Fermi level tied to the conduction band's edge, in Å³", "methods_and_checks": ["Plane-wave PAW DFT, from supercells' stresses, with each method on its own lattice. Against measurements, and as a share of their mean size, HSE06 missed the volumes of 12 dopants in Si, Ge, GaAs and diamond by 20% on average, the pressure shifts of 16 levels in Si, Ge, GaAs and InP by 19%, and the traceless dipoles of 6 defects in Si and diamond by 26%, with every clear sign right. Most of those levels' shifts are largely the band's own. No other host was checked, and so no oxide or nitride."], "members": [{"member": "C on a site of O", "HSE06": 18.7, "DD-r²SCAN": 18.1, "r²SCAN": 18.1}, {"member": "N on a site of O", "HSE06": 19.5, "DD-r²SCAN": 19.5, "r²SCAN": 19.3}, {"member": "a vacancy of O", "HSE06": 10.2, "DD-r²SCAN": 9.9, "r²SCAN": 9.8}], "agreement": {"margin": 0.7, "all methods": {"on_each_member's_sign": {"agree": 3, "disagree": 0}, "on_each_pair's_order": {"agree": 3, "disagree": 0}}, "DD-r²SCAN against HSE06": {"on_each_member's_sign": {"agree": 3, "disagree": 0}, "on_each_pair's_order": {"agree": 3, "disagree": 0}, "mean_difference": -0.3, "mean_absolute_difference_as_percent_of_the_mean_size": 1.9, "mean_absolute_difference_in_changes_between_members_as_percent_of_their_mean_size": 6.5}, "r²SCAN against HSE06": {"on_each_member's_sign": {"agree": 3, "disagree": 0}, "on_each_pair's_order": {"agree": 3, "disagree": 0}, "mean_difference": -0.4, "mean_absolute_difference_as_percent_of_the_mean_size": 2.5, "mean_absolute_difference_in_changes_between_members_as_percent_of_their_mean_size": 4.3}}}]}